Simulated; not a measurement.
{"series": "Interstitial B at the 1/2⟨111⟩ 71° mixed dislocation in bcc elements", "what_changes": "the host", "about": "These values are gathered from the members' own records, and the series may have further members that aren't given here. A pair of members is compared in the methods that have both. The methods disagree on it if two put it in opposite orders, each by more than any stated margin, and it's otherwise too close to tell if one is within that margin. Signs are counted likewise. A percentage is null where the mean size is within the margin. Agreement between methods doesn't show that they're right.", "quantities": [{"quantity": "the binding energy at the best place found, in eV (positive for attraction)", "methods_and_checks": ["Plane-wave PAW DFT, on periodic arrays of dislocations 1 to 4 nm apart. PBEsol relaxed the structures, or RPBE those of Fe, Co and Ni, and the other methods are single points. This kind of calculation narrowly missed its check against measurements. r²SCAN gave 9 of 13 bindings within a factor of 1.5 (median error 18%), while H in Al, N in Fe, O in Ta and Ag in Al were 36 to 70% too weak. Differences between like cases had 13 of 16 signs right, but a median error of 53%, where 50% was allowed. That covers only the hosts Al, Fe, Ni, Cu, Ag, Ta and W."], "members": [{"member": "Nb", "PBEsol": 0.97, "r²SCAN": 0.89, "RPBE": 0.84}, {"member": "Mo", "PBEsol": 2.37, "r²SCAN": 2.27, "RPBE": 2.13}, {"member": "Ta", "PBEsol": 1.05, "r²SCAN": 0.98, "RPBE": 0.89}, {"member": "W", "PBEsol": 2.9, "r²SCAN": 2.89, "RPBE": 2.67}], "agreement": {"margin": 0.03, "all methods": {"on_each_member's_sign": {"agree": 4, "disagree": 0}, "on_each_pair's_order": {"agree": 6, "disagree": 0}}, "r²SCAN against PBEsol": {"on_each_member's_sign": {"agree": 4, "disagree": 0}, "on_each_pair's_order": {"agree": 6, "disagree": 0}, "mean_difference": -0.065, "mean_absolute_difference_as_percent_of_the_mean_size": 3.6, "mean_absolute_difference_in_changes_between_members_as_percent_of_their_mean_size": 3.9}, "RPBE against PBEsol": {"on_each_member's_sign": {"agree": 4, "disagree": 0}, "on_each_pair's_order": {"agree": 6, "disagree": 0}, "mean_difference": -0.19, "mean_absolute_difference_as_percent_of_the_mean_size": 10.4, "mean_absolute_difference_in_changes_between_members_as_percent_of_their_mean_size": 5.6}}}]}